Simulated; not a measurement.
{"formula": "Rb2Sc(IO3)6", "space_group": "R-3", "property": "orbital make-up of the electronic states", "method": {"name": "r²SCAN, with Löwdin's projections of the states", "program": "our DFT code", "known_error": "In our tests on 61 crystals, our DFT code and VASP agreed within 0.05 eV on a centre and 1 point on a share nine times in ten, but another choice of orbitals often changes a share by 10 to 60% of itself, and typically moves a centre by 0.1 eV, or by 0.3 for an early metal's d and 0.7 for a metal's p."}, "notes": ["Our DFT code projects the states on free atoms' orbitals, made orthogonal by Löwdin's method, and our own script averages over energy, so counts and shares are approximate.", "A shell's centre is the mean energy of the middle 80% of its filled states, over all its element's atoms, and its marks are the means around their 10% and 90% points. Its count includes its share of the bonds, so a formally empty shell has one too.", "What a shell has below the lowest energy that is counted, as in the 2s bands of N, O and F, is left out, so its count can be short.", "Energies are from the Fermi level, and states are counted down to −12 eV, or −17 for Rb 4p. A shell may have gaps between its marks, so its centre is a mean and needn't be a level. Weight in a distant band can pull a mark far out, and the centre too.", "Densities of states are of both spins, and are converged to about 5%, except beside narrow peaks and in dips. Those at the Fermi level are averaged over about 0.1 eV, so beside a steep edge they take in its tail.", "The empty d shell of Rb isn't projected on, though those of Ca, Sr and Ba are. So the other atoms' figures take in part of that weight, and can read up to about a fifth higher than they would beside one of those three.", "The rest of the states lies in shells that aren't named, such as most elements' outer s, or in no orbital, as between the atoms. Most metals' empty p shells aren't projected on, so their neighbours' counts and shares take in part of that weight.", "The d shell of Sc is wide enough to take in part of the neighbours' states, so its weight in the filled states and at the Fermi level can be too high.", "These states are calculated without spin–orbit coupling, which would split I 5p and Rb 4p."], "caution": "The crystal's structure or ground state is in some doubt; see the notes after the results.", "values": {"filled_shells": {"Rb 4p": {"electrons_per_atom": 6.0, "centre_eV": -7.94, "lower_mark_eV": -8.2, "upper_mark_eV": -7.7}, "Sc 3d": {"electrons_per_atom": 1.2, "centre_eV": -3.03, "lower_mark_eV": -6.5, "upper_mark_eV": -1.0}, "I 5p": {"electrons_per_atom": 2.2, "centre_eV": -4.88, "lower_mark_eV": -7.1, "upper_mark_eV": -2.3}, "O 2p": {"electrons_per_atom": 4.9, "centre_eV": -2.07, "lower_mark_eV": -5.4, "upper_mark_eV": -0.5}}, "states_at_the_fermi_level_per_eV_per_atom": 0.35, "mean_states_per_eV_per_atom_in_ranges_from_the_fermi_level": {"−1.5 to 0 eV": 1.07, "−0.3 to 0 eV": 0.62, "0 to 0.3 eV": 0.12, "0 to 1.5 eV": 0.024}, "shares_at_the_fermi_level_percent": {"O 2p": 81, "I 5p": 7, "the rest": 12}, "states_at_the_fermi_level_per_eV_per_atom_of_its_element": {"Sc 3d": 0.024, "I 5p": 0.1, "O 2p": 0.43}}, "structure": {"cell": {"a": 11.642, "c": 11.389}, "sites": [["Rb", "6c", 0, 0, 0.3339], ["Sc", "3a", 0, 0, 0], ["I", "18f", 0.0186, 0.4011, 0.7801], ["O", "18f", 0.0393, 0.5735, 0.3611], ["O", "18f", 0.0505, 0.1584, 0.1139], ["O", "18f", 0.0685, 0.5478, 0.1215]], "relaxed_in": "r²SCAN", "starting_structure": "a guess, made by putting other elements into another crystal's structure, and relaxing or resizing it with learned potentials"}, "ground_state": {"method": "r²SCAN", "program": "our DFT code", "energy_above_hull_meV_per_atom": 29, "magnetic_order": "none"}, "notes_on_the_results": {"notes": ["Within 1.5 eV of the Fermi level the density of states, per eV and atom and averaged over about 0.1 eV, is highest (1.47) at −0.90 eV. It stays above half of that from −2.33 to −0.18 eV, which reaches beyond those 1.5 eV. Within 1.5 eV of the Fermi level it is lowest (0.000) at the upper end of that range.", "The remaining notes are on the crystal's structure and ground state.", "The ground state's Fermi level lies about 0.1 eV below a gap of about 3.9 eV, with 1 hole between them for every 27 atoms. A functional without exact exchange, or a high symmetry, can spread out a carrier that the real crystal traps."]}, "run_times": {"this_property": ["Our DFT code, r²SCAN single point with density of states (27 atoms, 5×5×5 k-mesh, 9×9×9 k-mesh for the density of states): 2.1 min on 16 vCPUs (Intel Xeon)."]}}